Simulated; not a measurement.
{"material": "F-43m GaAs(100) on Pmc2₁ AlInN₂(100) [wurtzite (11-20)]", "family": "junctions of semiconductors and insulators", "design": {"substrate": "AlInN2", "film": "GaAs", "fit": 1}, "method": "One abrupt interface between two stoichiometric slabs in vacuum, at 0 K, with the film strained to the substrate. Indices are on the axes of each space group's standard setting. Each crystal was relaxed beforehand in r²SCAN+rVV10 in VASP. The learned potential PET-MAD ranked its faces and endings, and with D3 chose the arrangement, and but for magnetic metals and some other magnets set the film's thinning and inner displacements and each slab's far face, which DFT holds as they are. r²SCAN+rVV10 in our DFT code (PAW, 480 eV, dipole correction) relaxed up to 6 Å on each side of the interface, and the same atoms of each slab alone, for up to three pairs of endings. The values are those of the pair with the highest work of separation less the cost of its two cuts, which is the potential's less what the bare slabs gain in DFT. Band edges are those of the unstrained bulk crystals in HSE06, plus any spin–orbit shift from r²SCAN in VASP, lined up by the atoms' potentials in each slab's middle, and followed to the interface along any field there.", "check_against_measurements": {"summary": "The valence offsets were compared with published measurements on 103 pairs, whatever face was measured, and the conduction offsets on 40, many of them derived from measured gaps. They were 0.91 and 0.93 eV off (root mean square). Half of the valence offsets were within 0.38 eV, but 19 missed by over 1 eV, and the worst by 3.9 eV. Sorted afterwards, those with a face that is said to be made neutral by a partly filled plane, or with a warning of a field, did no better than predicting no change, and those with a gap of over 6 eV were about 1.2 eV off. The work and the dipole are unchecked. About a fifth of the library was added after this comparison: most of its magnets, ordered alloys and semimetals, every crystal of over 24 atoms, and those with Pr, Nd or a noble gas.", "properties": {"valence offset": {"bar": "missed, with a mean error in a change of 0.92 eV, against a bar of 0.35 and 1.76 for predicting no change", "least_change_taken_as_resolved": "0.95 eV"}, "conduction offset": {"bar": "missed, with a mean error in a change of 0.70 eV, against a bar of 0.35 and 1.42 for predicting no change", "least_change_taken_as_resolved": "0.95 eV"}}}, "known_limit": "Our DFT code often warns that a k-mesh, which is shifted off Γ, lacks the crystal's symmetry. For 107 bulk crystals with that warning, the HSE06 gaps were within 0.1 eV of VASP's. Its effect on the slabs is untested.", "warnings": ["Under this face, AlInN₂'s ordered cell has planes with unlike shares of In and Al, where a random alloy's are alike. So its bare levels and the values belong to this ordering and ending, and needn't be the alloy's.", "AlInN₂ is a small ordered cell, which stands for a crystal whose mixed atoms are usually disordered. Its gap and band edges may differ from a random one's by a few tenths of an eV.", "Nothing tests how far the two crystals would react in time, or whether this interface could be grown. Other faces, endings or oxygen contents can give very different values."], "caution": "Some of these results are doubtful; see the notes after them.", "substrate": {"formula": "AlInN2", "space_group": "Pmc2_1", "lattice_lengths_A": [3.288, 5.762, 5.368], "face": "(100)", "cells_in_the_ending": 1, "outer_planes_before_relaxing": "In₂N₂, Al₂N₂ at 1.6 Å", "on_the_relaxed_bare_face": "each element's outermost atom lies at a depth of 0.0 Å for N, 0.0 Å for In and 1.6 Å for Al", "hse06_gap_eV": 2.51, "r2scan_rvv10_gap_without_spin_orbit_coupling_eV": 1.75, "spin_orbit_coupling_included": true, "bare_ionisation_energy_eV": 5.71, "bare_electron_affinity_eV": 3.2}, "film": {"formula": "GaAs", "space_group": "F-43m", "lattice_lengths_A": [5.65, 5.65, 5.65], "face": "(100)", "cells_in_the_ending": 2, "outer_planes_before_relaxing": "Ga, As₂ at 1.4 Å, Ga₂ at 2.8 Å", "on_the_relaxed_bare_face": "each element's outermost atom lies at a depth of 0.0 Å for Ga and 0.2 Å for As", "note": "The lattice lengths are the unstrained crystal's, and the bare levels the strained film's.", "hse06_gap_eV": 1.31, "r2scan_rvv10_gap_without_spin_orbit_coupling_eV": 1.02, "spin_orbit_coupling_included": true, "bare_ionisation_energy_eV": 4.8, "bare_electron_affinity_eV": 3.5}, "fit": "2 cells of GaAs(100) on 1 of AlInN₂(100), with [001] along [001], in 30.9 Å² and 80 atoms; the film is strained by +2.0% and −5.0% in the plane and +1.6% along its normal", "values": {"valence_offset_eV": 1.03, "conduction_offset_eV": -0.18, "work_of_separation_J_per_m2": 1.81, "shortest_distance_across_A": 1.91, "interface_dipole_eV": 0.12, "alignment": "straddling (type I), with the lower conduction edge in GaAs and the higher valence edge in GaAs"}, "standard_errors": {}, "definitions": {"valence_offset_eV": "The film's valence edge less the substrate's.", "conduction_offset_eV": "The film's conduction edge less the substrate's.", "work_of_separation_J_per_m2": "The energy to part the interface into two relaxed slabs, with the film still strained.", "shortest_distance_across_A": "The shortest distance between an atom of the substrate and one of the film.", "interface_dipole_eV": "How far joining raises the film's levels against the substrate's, from where a common vacuum level puts them."}, "search": ["the learned potential PET-MAD, with D3's dispersion, relaxed 32 placings of 4 pairs of endings, and has a work of separation of 1.72 J/m² for this one", "AlInN₂ ends, before relaxing and in one cell of its face, in In₂N₂, Al₂N₂ at 1.6 Å", "GaAs(100) is made neutral by a partly filled outer plane, and ends, before relaxing and in 2 cells of its face, in Ga, As₂ at 1.4 Å, Ga₂ at 2.8 Å", "AlInN₂'s indices are on its ordered cell's axes, and its (100) is the (11-20) face of its parent wurtzite"], "other_endings": ["in the same DFT with AlInN₂ ending in Al₂N₂, In₂N₂ at 1.6 Å, which ranks 0.32 J/m² behind: valence offset +1.55 eV, conduction offset +0.34 eV, dipole −0.44 eV and work of separation 1.48 J/m², with a bare ionisation energy of 6.79 eV for AlInN₂ and Ga–N nearest across (its joined cell's furthest atom, of Ga, moved 1.09 Å)", "in the same DFT with AlInN₂ ending in Al₂N₂, In₂N₂ at 1.6 Å and GaAs ending in As, Ga₂ at 1.4 Å, As₂ at 2.8 Å, which ranks 0.44 J/m² behind: valence offset +1.70 eV, conduction offset +0.49 eV, dipole +0.88 eV and work of separation 1.74 J/m², with a bare ionisation energy of 6.79 eV for AlInN₂, a bare ionisation energy of 5.97 eV for GaAs and Ga–N nearest across (its joined cell's furthest atom, of As, moved 0.58 Å; less sure, for states deep in a bare slab's gap)"], "bonding": "shortest distance across 1.91 Å (Ga–N, the film's atom first); contacts within 1.17 times their covalent radii and 0.7 Å of both atoms' shortest: Ga–N 3.2 per nm² at 1.91 Å, As–In 6.5 per nm² at 2.66–2.74 Å", "structure": {"cell_A": [[5.368, 0.0, 0.0], [0.0, 5.762, 0.0], [0.0, 0.0, 56.0]], "symbols": "Al Al N N In In N N Al Al N N In In N N Al Al N N In In N N Al Al N N In In N N Al Al N N In In N N Al Al N N In In N N Ga As As Ga Ga As As Ga Ga As As Ga Ga As As Ga Ga As As Ga Ga As As Ga Ga As As Ga Ga As As Ga", "substrate_atoms": 48, "positions_from_the_learned_potential_A": [[2.76, 3.59, 7.86], [0.07, 2.18, 7.86], [4.51, 3.67, 7.55], [1.82, 2.1, 7.55], [5.34, 4.79, 9.13], [2.66, 0.98, 9.13], [2.15, 4.67, 9.26], [4.83, 1.09, 9.26], [2.7, 3.79, 10.89], [0.02, 1.97, 10.89], [4.59, 3.68, 10.84], [1.9, 2.08, 10.84], [0.0, 4.75, 12.5], [2.69, 1.01, 12.5], [2.19, 4.67, 12.5], [4.87, 1.09, 12.5], [2.7, 3.81, 14.15], [0.01, 1.96, 14.15], [4.57, 3.65, 14.15], [1.89, 2.11, 14.15], [0.0, 4.75, 15.79], [2.69, 1.01, 15.79], [2.19, 4.67, 15.79], [4.87, 1.09, 15.79], [2.7, 3.81, 17.44], [0.01, 1.96, 17.44], [4.57, 3.65, 17.44], [1.89, 2.11, 17.44], [0.0, 4.75, 19.08], [2.69, 1.01, 19.08], [2.19, 4.67, 19.08], [4.87, 1.09, 19.08], [2.7, 3.81, 20.72], [0.01, 1.96, 20.72], [4.57, 3.65, 20.72], [1.89, 2.11, 20.72], [5.34, 4.75, 22.39], [2.68, 0.98, 22.36], [2.16, 4.64, 22.38], [4.85, 1.08, 22.3], [2.68, 3.73, 23.99], [5.33, 1.92, 23.97], [4.56, 3.64, 24.05], [1.85, 2.05, 24.03], [5.34, 4.78, 25.69], [2.67, 0.92, 25.64], [2.13, 4.54, 25.66], [4.73, 0.98, 25.4], [0.49, 0.33, 48.45], [4.29, 1.98, 48.35], [2.07, 4.45, 48.35], [0.5, 3.21, 46.84], [3.18, 0.33, 46.81], [4.53, 4.65, 45.36], [1.83, 1.78, 45.36], [0.5, 0.33, 43.94], [3.18, 3.21, 43.94], [4.53, 1.77, 42.5], [1.84, 4.65, 42.5], [0.5, 3.21, 41.07], [3.18, 0.33, 41.07], [4.53, 4.65, 39.63], [1.84, 1.77, 39.63], [0.5, 0.33, 38.2], [3.18, 3.21, 38.2], [4.53, 1.77, 36.76], [1.84, 4.65, 36.76], [0.5, 3.21, 35.33], [3.18, 0.33, 35.33], [4.53, 4.65, 33.9], [1.84, 1.77, 33.9], [0.53, 0.29, 32.46], [3.17, 3.24, 32.47], [4.52, 1.76, 31.09], [1.88, 4.67, 30.98], [0.43, 3.2, 29.65], [3.15, 0.5, 29.55], [4.57, 4.72, 28.25], [1.57, 1.63, 28.07], [2.7, 3.63, 27.23]], "relaxed_positions_A": [[2.76, 3.59, 7.86], [0.07, 2.18, 7.86], [4.51, 3.67, 7.55], [1.82, 2.1, 7.55], [5.34, 4.79, 9.13], [2.66, 0.98, 9.13], [2.15, 4.67, 9.26], [4.83, 1.09, 9.26], [2.7, 3.79, 10.89], [0.02, 1.97, 10.89], [4.59, 3.68, 10.84], [1.9, 2.08, 10.84], [0.0, 4.75, 12.5], [2.69, 1.01, 12.5], [2.19, 4.67, 12.5], [4.87, 1.09, 12.5], [2.7, 3.81, 14.15], [0.01, 1.96, 14.15], [4.57, 3.65, 14.15], [1.89, 2.11, 14.15], [0.0, 4.75, 15.79], [2.69, 1.01, 15.79], [2.19, 4.67, 15.79], [4.87, 1.09, 15.79], [2.7, 3.81, 17.44], [0.01, 1.96, 17.44], [4.57, 3.65, 17.44], [1.89, 2.11, 17.44], [0.0, 4.75, 19.08], [2.69, 1.01, 19.08], [2.19, 4.67, 19.08], [4.87, 1.09, 19.08], [2.7, 3.81, 20.72], [0.01, 1.96, 20.72], [4.57, 3.65, 20.72], [1.89, 2.11, 20.72], [5.34, 4.75, 22.4], [2.68, 0.99, 22.37], [2.16, 4.64, 22.39], [4.85, 1.08, 22.31], [2.67, 3.74, 23.99], [5.33, 1.92, 23.97], [4.55, 3.64, 24.06], [1.85, 2.05, 24.04], [5.34, 4.78, 25.7], [2.67, 0.91, 25.65], [2.12, 4.55, 25.66], [4.72, 0.98, 25.41], [0.5, 0.32, 48.46], [4.3, 1.98, 48.36], [2.08, 4.44, 48.36], [0.51, 3.2, 46.85], [3.19, 0.33, 46.82], [4.54, 4.65, 45.37], [1.84, 1.77, 45.37], [0.51, 0.32, 43.94], [3.2, 3.2, 43.94], [4.54, 1.76, 42.51], [1.85, 4.64, 42.51], [0.51, 3.2, 41.08], [3.2, 0.32, 41.08], [4.54, 4.64, 39.64], [1.85, 1.76, 39.64], [0.51, 0.32, 38.21], [3.2, 3.2, 38.21], [4.54, 1.76, 36.77], [1.85, 4.64, 36.77], [0.51, 3.2, 35.34], [3.2, 0.32, 35.34], [4.54, 4.64, 33.9], [1.85, 1.76, 33.9], [0.54, 0.28, 32.47], [3.18, 3.23, 32.47], [4.53, 1.74, 31.11], [1.89, 4.67, 30.98], [0.44, 3.18, 29.67], [3.16, 0.49, 29.54], [4.57, 4.68, 28.25], [1.58, 1.64, 28.06], [2.69, 3.63, 27.23]], "largest_force_eV_per_A": 0.029}, "notes_on_the_results": {"warnings": ["GaAs's bare levels, and so the dipole, are those of its partly filled plane, and may be far from a real surface's. So may the line-up, where the crystals hardly bond."]}, "run_times": ["structure search with the learned potential PET-MAD and D3 (80 atoms): 232 s on 16 vCPUs (AMD EPYC).", "r²SCAN+rVV10 potentials and edges of a bulk crystal in our DFT code, 2 runs (2 to 8 atoms): 5 to 9 s each on 16 vCPUs (AMD EPYC, Intel Xeon).", "HSE06 band edges of a bulk crystal in our DFT code, 2 runs (2 to 8 atoms): 9 to 11 s each on 16 vCPUs (AMD EPYC, Intel Xeon).", "r²SCAN+rVV10 relaxation of a slab in our DFT code, 7 runs (32 to 80 atoms): 35 to 357 s each on 16 vCPUs (AMD EPYC, Intel Xeon).", "r²SCAN+rVV10 single point of a slab in our DFT code, 7 runs (32 to 80 atoms): 16 to 168 s each on 16 vCPUs (AMD EPYC, Intel Xeon)."]}